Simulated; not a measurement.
{"series": "Diffusion of Pt along interfaces of Mo (bcc)", "what_changes": "the liner or cap", "about": "These values are gathered from the members' own records, and the series may have further members that aren't given here. A pair of members is compared in the methods that have both. The methods disagree on it if two put it in opposite orders, each by more than any stated margin, and it's otherwise too close to tell if one is within that margin. Signs are counted likewise. A percentage is null where the mean size is within the margin. Agreement between methods doesn't show that they're right.", "quantities": [{"quantity": "activation energy in the easiest direction, in eV", "methods_and_checks": ["r²SCAN forms and saddles in the DFT code, from a learned potential's search, with the other methods as single points on those structures, scaled to their own lattices. They're at 0 K, with one defect in a small periodic cell. Each activation energy counts from the lowest state in its own cell, so an interface that binds the mover can have a higher one than the crystal and still carry more. H, B, C, N and O were made to travel only as interstitials. Guests weren't tried inside the liner or cap. This sort missed its lab check, of activation energies along wires' interfaces. Differences between liners or caps were off by 0.39 eV, or 128% of their measured size. Real liners and caps are often amorphous, and ours are crystals."], "members": [{"member": "coincidence interface of Mo(001) with TiN(001)", "r²SCAN": 3.91, "PBEsol": 3.89, "RPBE": 3.53}, {"member": "coincidence interface of Mo(110) with Ti-terminated TiN(111)", "r²SCAN": 3.79, "PBEsol": 3.67, "RPBE": 3.41}, {"member": "coincidence interface of Mo(110) with β-Si3N4(0001)", "r²SCAN": 4.45, "PBEsol": 4.49, "RPBE": 4.02}], "agreement": {"margin": 0.05, "all methods": {"on_each_member's_sign": {"agree": 3, "disagree": 0}, "on_each_pair's_order": {"agree": 3, "disagree": 0}}, "PBEsol against r²SCAN": {"on_each_member's_sign": {"agree": 3, "disagree": 0}, "on_each_pair's_order": {"agree": 3, "disagree": 0}, "mean_difference": -0.0333, "mean_absolute_difference_as_percent_of_the_mean_size": 1.5, "mean_absolute_difference_in_changes_between_members_as_percent_of_their_mean_size": 24.2}, "RPBE against r²SCAN": {"on_each_member's_sign": {"agree": 3, "disagree": 0}, "on_each_pair's_order": {"agree": 3, "disagree": 0}, "mean_difference": -0.397, "mean_absolute_difference_as_percent_of_the_mean_size": 9.8, "mean_absolute_difference_in_changes_between_members_as_percent_of_their_mean_size": 7.6}}}, {"quantity": "segregation energy of the lowest state, in eV (negative where it's bound)", "methods_and_checks": ["r²SCAN forms and saddles in the DFT code, from a learned potential's search, with the other methods as single points on those structures, scaled to their own lattices. They're at 0 K, with one defect in a small periodic cell. Each activation energy counts from the lowest state in its own cell, so an interface that binds the mover can have a higher one than the crystal and still carry more. H, B, C, N and O were made to travel only as interstitials. Guests weren't tried inside the liner or cap. This sort missed its lab check, of activation energies along wires' interfaces. Differences between liners or caps were off by 0.39 eV, or 128% of their measured size. Real liners and caps are often amorphous, and ours are crystals."], "members": [{"member": "coincidence interface of Mo(001) with TiN(001)", "r²SCAN": -2.87, "PBEsol": -2.67, "RPBE": -2.58}, {"member": "coincidence interface of Mo(110) with Ti-terminated TiN(111)", "r²SCAN": -1.01, "PBEsol": -0.98, "RPBE": -0.95}, {"member": "coincidence interface of Mo(110) with β-Si3N4(0001)", "r²SCAN": -1.98, "PBEsol": -1.82, "RPBE": -1.78}], "agreement": {"margin": 0.05, "all methods": {"on_each_member's_sign": {"agree": 3, "disagree": 0}, "on_each_pair's_order": {"agree": 3, "disagree": 0}}, "PBEsol against r²SCAN": {"on_each_member's_sign": {"agree": 3, "disagree": 0}, "on_each_pair's_order": {"agree": 3, "disagree": 0}, "mean_difference": 0.13, "mean_absolute_difference_as_percent_of_the_mean_size": 6.7, "mean_absolute_difference_in_changes_between_members_as_percent_of_their_mean_size": 9.1}, "RPBE against r²SCAN": {"on_each_member's_sign": {"agree": 3, "disagree": 0}, "on_each_pair's_order": {"agree": 3, "disagree": 0}, "mean_difference": 0.183, "mean_absolute_difference_as_percent_of_the_mean_size": 9.4, "mean_absolute_difference_in_changes_between_members_as_percent_of_their_mean_size": 12.4}}}, {"quantity": "activation energy in the easiest direction less the perfect crystal's, in eV", "methods_and_checks": ["r²SCAN forms and saddles in the DFT code, from a learned potential's search, with the other methods as single points on those structures, scaled to their own lattices. They're at 0 K, with one defect in a small periodic cell. Each activation energy counts from the lowest state in its own cell, so an interface that binds the mover can have a higher one than the crystal and still carry more. H, B, C, N and O were made to travel only as interstitials. Guests weren't tried inside the liner or cap. This sort missed its lab check, of activation energies along wires' interfaces. Differences between liners or caps were off by 0.39 eV, or 128% of their measured size. Real liners and caps are often amorphous, and ours are crystals."], "members": [{"member": "coincidence interface of Mo(001) with TiN(001)", "r²SCAN": 0.06, "PBEsol": 0.22, "RPBE": 0.09}, {"member": "coincidence interface of Mo(110) with Ti-terminated TiN(111)", "r²SCAN": -0.06, "PBEsol": 0.0, "RPBE": -0.02}, {"member": "coincidence interface of Mo(110) with β-Si3N4(0001)", "r²SCAN": 0.6, "PBEsol": 0.82, "RPBE": 0.59}], "agreement": {"margin": 0.05, "all methods": {"on_each_member's_sign": {"agree": 2, "disagree": 0, "too_close_to_tell": 1}, "on_each_pair's_order": {"agree": 3, "disagree": 0}}, "PBEsol against r²SCAN": {"on_each_member's_sign": {"agree": 2, "disagree": 0, "too_close_to_tell": 1}, "on_each_pair's_order": {"agree": 3, "disagree": 0}, "mean_difference": 0.147, "mean_absolute_difference_as_percent_of_the_mean_size": 61.1, "mean_absolute_difference_in_changes_between_members_as_percent_of_their_mean_size": 24.2}, "RPBE against r²SCAN": {"on_each_member's_sign": {"agree": 2, "disagree": 0, "too_close_to_tell": 1}, "on_each_pair's_order": {"agree": 3, "disagree": 0}, "mean_difference": 0.02, "mean_absolute_difference_as_percent_of_the_mean_size": 11.1, "mean_absolute_difference_in_changes_between_members_as_percent_of_their_mean_size": 7.6}}}, {"quantity": "activation energy of that mover's dilute flux in the easiest direction less the perfect crystal's, in eV (with the segregation energy counted)", "methods_and_checks": ["r²SCAN forms and saddles in the DFT code, from a learned potential's search, with the other methods as single points on those structures, scaled to their own lattices. They're at 0 K, with one defect in a small periodic cell. Each activation energy counts from the lowest state in its own cell, so an interface that binds the mover can have a higher one than the crystal and still carry more. H, B, C, N and O were made to travel only as interstitials. Guests weren't tried inside the liner or cap. This sort missed its lab check, of activation energies along wires' interfaces. Differences between liners or caps were off by 0.39 eV, or 128% of their measured size. Real liners and caps are often amorphous, and ours are crystals."], "members": [{"member": "coincidence interface of Mo(001) with TiN(001)", "r²SCAN": -2.81, "PBEsol": -2.45, "RPBE": -2.49}, {"member": "coincidence interface of Mo(110) with Ti-terminated TiN(111)", "r²SCAN": -1.07, "PBEsol": -0.97, "RPBE": -0.97}, {"member": "coincidence interface of Mo(110) with β-Si3N4(0001)", "r²SCAN": -1.38, "PBEsol": -1.0, "RPBE": -1.19}], "agreement": {"margin": 0.05, "all methods": {"on_each_member's_sign": {"agree": 3, "disagree": 0}, "on_each_pair's_order": {"agree": 2, "disagree": 0, "too_close_to_tell": 1}}, "PBEsol against r²SCAN": {"on_each_member's_sign": {"agree": 3, "disagree": 0}, "on_each_pair's_order": {"agree": 2, "disagree": 0, "too_close_to_tell": 1}, "mean_difference": 0.28, "mean_absolute_difference_as_percent_of_the_mean_size": 16.0, "mean_absolute_difference_in_changes_between_members_as_percent_of_their_mean_size": 16.1}, "RPBE against r²SCAN": {"on_each_member's_sign": {"agree": 3, "disagree": 0}, "on_each_pair's_order": {"agree": 3, "disagree": 0}, "mean_difference": 0.203, "mean_absolute_difference_as_percent_of_the_mean_size": 11.6, "mean_absolute_difference_in_changes_between_members_as_percent_of_their_mean_size": 12.6}}}]}